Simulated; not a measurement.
{"series": "Diffusion of F along the Σ13 (431)[-111] symmetric tilt boundary of metals", "what_changes": "the host", "about": "These values are gathered from the members' own records, and the series may have further members that aren't given here. A pair of members is compared in the methods that have both. The methods disagree on it if two put it in opposite orders, each by more than any stated margin, and it's otherwise too close to tell if one is within that margin. Signs are counted likewise. A percentage is null where the mean size is within the margin. Agreement between methods doesn't show that they're right.", "quantities": [{"quantity": "activation energy in the easiest direction, in eV", "methods_and_checks": ["r²SCAN forms and saddles in the DFT code, from a learned potential's search, with the other methods as single points on those structures, scaled to their own lattices. They're at 0 K, with one defect in a small periodic cell. Each activation energy counts from the lowest state in its own cell, so a boundary that binds the mover can have a higher one than the crystal and still carry more. H, B, C, N and O were made to travel only as interstitials. This sort missed its lab check, of activation energies in metals. Differences between guests in one metal were off by 0.41 eV, or 148% of their measured size. Differences between metals' self-diffusion were off by 0.50 eV, or 54% of their measured size. Most guests' measurements are of the triple product, which includes segregation, and were compared with the route's top over the guest in the perfect crystal. The median of three of our higher-energy boundaries stood for a polycrystal. Each was taken in its easiest direction, though a real polycrystal needs the harder ones too."], "members": [{"member": "Mo (bcc)", "r²SCAN": 0.7, "PBEsol": 0.65, "RPBE": 0.62}, {"member": "W (bcc)", "r²SCAN": 0.64, "PBEsol": 0.61, "RPBE": 0.59}], "agreement": {"margin": 0.05, "all methods": {"on_each_member's_sign": {"agree": 2, "disagree": 0}, "on_each_pair's_order": {"agree": 0, "disagree": 0, "too_close_to_tell": 1}}, "PBEsol against r²SCAN": {"on_each_member's_sign": {"agree": 2, "disagree": 0}, "on_each_pair's_order": {"agree": 0, "disagree": 0, "too_close_to_tell": 1}, "mean_difference": -0.04, "mean_absolute_difference_as_percent_of_the_mean_size": 6.0, "mean_absolute_difference_in_changes_between_members_as_percent_of_their_mean_size": 33.3}, "RPBE against r²SCAN": {"on_each_member's_sign": {"agree": 2, "disagree": 0}, "on_each_pair's_order": {"agree": 0, "disagree": 0, "too_close_to_tell": 1}, "mean_difference": -0.065, "mean_absolute_difference_as_percent_of_the_mean_size": 9.7, "mean_absolute_difference_in_changes_between_members_as_percent_of_their_mean_size": 50.0}}}, {"quantity": "segregation energy of the lowest state, in eV (negative where it's bound)", "methods_and_checks": ["r²SCAN forms and saddles in the DFT code, from a learned potential's search, with the other methods as single points on those structures, scaled to their own lattices. They're at 0 K, with one defect in a small periodic cell. Each activation energy counts from the lowest state in its own cell, so a boundary that binds the mover can have a higher one than the crystal and still carry more. H, B, C, N and O were made to travel only as interstitials. This sort missed its lab check, of activation energies in metals. Differences between guests in one metal were off by 0.41 eV, or 148% of their measured size. Differences between metals' self-diffusion were off by 0.50 eV, or 54% of their measured size. Most guests' measurements are of the triple product, which includes segregation, and were compared with the route's top over the guest in the perfect crystal. The median of three of our higher-energy boundaries stood for a polycrystal. Each was taken in its easiest direction, though a real polycrystal needs the harder ones too."], "members": [{"member": "Mo (bcc)", "r²SCAN": -2.41, "PBEsol": -2.28, "RPBE": -2.11}, {"member": "W (bcc)", "r²SCAN": -2.99, "PBEsol": -2.79, "RPBE": -2.62}], "agreement": {"margin": 0.05, "all methods": {"on_each_member's_sign": {"agree": 2, "disagree": 0}, "on_each_pair's_order": {"agree": 1, "disagree": 0}}, "PBEsol against r²SCAN": {"on_each_member's_sign": {"agree": 2, "disagree": 0}, "on_each_pair's_order": {"agree": 1, "disagree": 0}, "mean_difference": 0.165, "mean_absolute_difference_as_percent_of_the_mean_size": 6.1, "mean_absolute_difference_in_changes_between_members_as_percent_of_their_mean_size": 12.1}, "RPBE against r²SCAN": {"on_each_member's_sign": {"agree": 2, "disagree": 0}, "on_each_pair's_order": {"agree": 1, "disagree": 0}, "mean_difference": 0.335, "mean_absolute_difference_as_percent_of_the_mean_size": 12.4, "mean_absolute_difference_in_changes_between_members_as_percent_of_their_mean_size": 12.1}}}, {"quantity": "activation energy in the easiest direction less the perfect crystal's, in eV", "methods_and_checks": ["r²SCAN forms and saddles in the DFT code, from a learned potential's search, with the other methods as single points on those structures, scaled to their own lattices. They're at 0 K, with one defect in a small periodic cell. Each activation energy counts from the lowest state in its own cell, so a boundary that binds the mover can have a higher one than the crystal and still carry more. H, B, C, N and O were made to travel only as interstitials. This sort missed its lab check, of activation energies in metals. Differences between guests in one metal were off by 0.41 eV, or 148% of their measured size. Differences between metals' self-diffusion were off by 0.50 eV, or 54% of their measured size. Most guests' measurements are of the triple product, which includes segregation, and were compared with the route's top over the guest in the perfect crystal. The median of three of our higher-energy boundaries stood for a polycrystal. Each was taken in its easiest direction, though a real polycrystal needs the harder ones too."], "members": [{"member": "Mo (bcc)", "r²SCAN": 0.13, "PBEsol": 0.0, "RPBE": -0.09}, {"member": "W (bcc)", "r²SCAN": -0.32, "PBEsol": -0.43, "RPBE": -0.55}], "agreement": {"margin": 0.05, "all methods": {"on_each_member's_sign": {"agree": 1, "disagree": 1}, "on_each_pair's_order": {"agree": 1, "disagree": 0}}, "PBEsol against r²SCAN": {"on_each_member's_sign": {"agree": 1, "disagree": 0, "too_close_to_tell": 1}, "on_each_pair's_order": {"agree": 1, "disagree": 0}, "mean_difference": -0.12, "mean_absolute_difference_as_percent_of_the_mean_size": 53.3, "mean_absolute_difference_in_changes_between_members_as_percent_of_their_mean_size": 4.4}, "RPBE against r²SCAN": {"on_each_member's_sign": {"agree": 1, "disagree": 1}, "on_each_pair's_order": {"agree": 1, "disagree": 0}, "mean_difference": -0.225, "mean_absolute_difference_as_percent_of_the_mean_size": 100.0, "mean_absolute_difference_in_changes_between_members_as_percent_of_their_mean_size": 2.2}}}, {"quantity": "activation energy of that mover's dilute flux in the easiest direction less the perfect crystal's, in eV (with the segregation energy counted)", "methods_and_checks": ["r²SCAN forms and saddles in the DFT code, from a learned potential's search, with the other methods as single points on those structures, scaled to their own lattices. They're at 0 K, with one defect in a small periodic cell. Each activation energy counts from the lowest state in its own cell, so a boundary that binds the mover can have a higher one than the crystal and still carry more. H, B, C, N and O were made to travel only as interstitials. This sort missed its lab check, of activation energies in metals. Differences between guests in one metal were off by 0.41 eV, or 148% of their measured size. Differences between metals' self-diffusion were off by 0.50 eV, or 54% of their measured size. Most guests' measurements are of the triple product, which includes segregation, and were compared with the route's top over the guest in the perfect crystal. The median of three of our higher-energy boundaries stood for a polycrystal. Each was taken in its easiest direction, though a real polycrystal needs the harder ones too."], "members": [{"member": "Mo (bcc)", "r²SCAN": -2.29, "PBEsol": -2.28, "RPBE": -2.2}, {"member": "W (bcc)", "r²SCAN": -3.31, "PBEsol": -3.22, "RPBE": -3.16}], "agreement": {"margin": 0.05, "all methods": {"on_each_member's_sign": {"agree": 2, "disagree": 0}, "on_each_pair's_order": {"agree": 1, "disagree": 0}}, "PBEsol against r²SCAN": {"on_each_member's_sign": {"agree": 2, "disagree": 0}, "on_each_pair's_order": {"agree": 1, "disagree": 0}, "mean_difference": 0.05, "mean_absolute_difference_as_percent_of_the_mean_size": 1.8, "mean_absolute_difference_in_changes_between_members_as_percent_of_their_mean_size": 7.8}, "RPBE against r²SCAN": {"on_each_member's_sign": {"agree": 2, "disagree": 0}, "on_each_pair's_order": {"agree": 1, "disagree": 0}, "mean_difference": 0.12, "mean_absolute_difference_as_percent_of_the_mean_size": 4.3, "mean_absolute_difference_in_changes_between_members_as_percent_of_their_mean_size": 5.9}}}]}